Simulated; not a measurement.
{"property": "ideal tensile strength", "host": "Ge", "host_structure": "diamond-cubic", "load": "tension along [1 1 1]", "guest": "Be on 1 of 16 Ge sites", "cell": "Ge15Be", "series": ["The ideal strength of diamond-cubic Ge in tension along [1 1 1], with a guest on 1 of 16 Ge sites", "The ideal strength of diamond-cubic Ge in tension along [1 1 1], by its share of Be on Ge sites"], "definition": "The crystal is stretched along [1 1 1], which is z, with its atoms and the other five stresses relaxed. The x axis is along [1 -1 0]. The guests form an ordered, neutral superlattice, whether or not so much would dissolve. Its planes of guests can set the peak, so a random solution's strength may be quite different. The ideal strength is the first peak of the true stress against the engineering strain, along a path that keeps the cell's periodicity and the symmetry that the load leaves. It is an upper bound for a crystal with no defects, and real ones usually fail far below it.", "method": "r²SCAN, PBEsol and RPBE each relaxed the crystal and followed its own path, in VASP 6.6.1 (a patched build), in a cell of 16 atoms with 216 k-points and Gaussian smearing of 0.1 eV. All values are from plane waves to 600 eV and the PAW datasets Ge_d_GW and Be. Stresses were corrected for the basis's Pulay stress. An optimiser of ours relaxed whatever the load's symmetry leaves free, until what was left should change the stress by about 1% or 0.02 GPa, though a point, even the peak, can be some 6% high where the crystal is about to give way. The highest point was then nudged, within that symmetry, and relaxed again more tightly. A fall of under 2% or 0.1 GPa isn't counted as a peak. The peak is the highest calculated point, so its strain can be off by half a step, and its stress can be about 2% low. HSE06 is a single point at r²SCAN's peak, on 8 k-points. Its stress is the slope of its energy along that path, with r²SCAN's change to the finer mesh added, so it only estimates its own peak. The runs had no spin, and at the highest stress a start from parallel moments found no lower state. With no load, the cell was also relaxed from a shake, which found nothing over 0.015 eV lower. It was then relaxed with each unlike bond of the guest pulled open by 1 Å, which found nothing over 0.01 eV lower. The pure host's path, on its own usual k-mesh, was tested near its highest stress, and further back if it was unstable there. The test took the phonons by finite displacements (Phonopy), at the 16 wavevectors of a supercell of 32 atoms with 54 k-points, and long waves in every direction from the elastic constants under that stress. It misses instabilities at other wavevectors, and any that has healed by that strain. Wavevectors are in the conventional cell's reciprocal vectors. Gaps are those on the k-mesh. There is no spin–orbit coupling, zero-point motion or temperature.", "known_errors": "Values of this sort haven't been checked against measurements. In a sample of cases, a finer k-mesh with less smearing moved most peaks by under 1%, but several metals' by up to 7%. Where a curve pauses, the mesh can also decide whether that pause counts as the first peak, and so change the value severalfold. Single points in a second code, our DFT code, on the same structures gave most peak stresses within 2%, and all over 1 GPa within 6%. Where PBEsol's peak was estimated in the same way as HSE06's, as a test, it missed that functional's own by 1% at the median, but by over 10% in a few cases. With free carriers the first slope is less certain than the peak. On the finer mesh with less smearing it rose by 6% with B in Si, though it didn't move with Si in AlN.", "doubts": ["Some of these results are doubtful; see the notes after them."], "peak_stress_GPa": {"r2SCAN": 15.8, "PBEsol": 14.9, "RPBE": 12.1, "HSE06": 16.3}, "agreement": "The methods span 4.2 GPa, or 28% of their mean size.", "strain_at_the_peak_percent": {"r2SCAN": 21.1, "PBEsol": 21.1, "RPBE": 20.0}, "how_the_path_ends": {"r2SCAN, PBEsol and RPBE": "The stress passes through a smooth peak."}, "earlier_instability": "Whether a distortion that the path forbids sets in earlier wasn't tested. In r²SCAN, in the pure host, no tested phonon or long wave is clearly unstable at a strain of 15.0%, where the stress is 98% of its highest.", "pure_host_peak_stress_on_the_same_k_points_GPa": {"r2SCAN": 14.6, "PBEsol": 13.6, "RPBE": 10.9}, "change_from_the_pure_host_percent": {"r2SCAN": 8.7, "PBEsol": 10.0, "RPBE": 10.7}, "agreement_on_the_change": "The methods agree on the sign. They span 2 percentage points, or 20% of their mean size.", "unstrained_crystal": {"space_group": "R3m (160)", "conventional_cell_to_which_the_indices_refer_as_a_mean_over_the_supercell": {"r2SCAN": {"a_ang": 5.623}, "PBEsol": {"a_ang": 5.61}, "RPBE": {"a_ang": 5.75}}, "volume_that_the_guest_adds_good_to_about_1_r2SCAN_ang3": -12.0, "structure_r2SCAN": {"cell_ang": [[-3.971, -2.293, 6.493], [3.971, -2.293, 6.493], [0.0, 4.586, 6.493]], "atoms_ang": ["Ge 0.000 0.000 2.274", "Ge 0.000 2.252 3.275", "Ge 0.000 2.443 5.733", "Ge 1.950 -1.126 3.275", "Ge 2.116 -1.222 5.733", "Ge 1.951 1.126 6.465", "Ge 2.001 1.155 8.921", "Ge -1.950 -1.126 3.275", "Ge -2.116 -1.222 5.733", "Ge -1.951 1.126 6.465", "Ge -2.001 1.155 8.921", "Ge 0.000 -2.252 6.465", "Ge 0.000 -2.310 8.921", "Ge 0.000 0.000 9.740", "Ge 0.000 0.000 12.192", "Be 0.000 0.000 0.000"]}}, "path_r2SCAN": {"columns": ["strain_percent", "stress_GPa", "energy_meV_per_atom", "volume_change_percent", "strain_along_x_percent", "strain_along_y_percent", "the_Ge–Be_bond_that_stretches_most_ang", "gap_eV"], "rows": ["0.0 | 0.11 | 0.0 | 0.0 | 0.0 | 0.0 | 2.274 | 0.0", "1.0 | 1.32 | 0.9 | 0.8 | -0.1 | -0.1 | 2.285 | 0.0", "2.5 | 3.02 | 5.5 | 1.7 | -0.4 | -0.4 | 2.293 | 0.0", "5.0 | 5.51 | 20.2 | 3.0 | -1.0 | -1.0 | 2.299 | 0.0", "7.5 | 7.97 | 43.1 | 4.3 | -1.5 | -1.5 | 2.324 | 0.0", "10.0 | 10.5 | 74.3 | 6.2 | -1.8 | -1.8 | 2.372 | 0.0", "12.5 | 12.5 | 112.7 | 8.0 | -2.0 | -2.0 | 2.424 | 0.0", "15.0 | 14.0 | 156.7 | 10.0 | -2.2 | -2.2 | 2.486 | 0.0", "17.5 | 15.1 | 205.1 | 12.1 | -2.3 | -2.3 | 2.554 | 0.0", "20.0 | 15.8 | 256.3 | 14.1 | -2.5 | -2.5 | 2.639 | 0.0", "21.1 | 15.8 | 279.2 | 15.3 | -2.4 | -2.4 | 2.706 | 0.0", "22.5 | 15.7 | 308.3 | 16.6 | -2.4 | -2.4 | 2.758 | 0.0", "25.0 | 8.21 | 339.3 | 24.8 | -0.1 | -0.1 | 4.891 | 0.0"]}, "path_PBEsol_strain_percent_and_stress_GPa": "0.0 0.03; 1.0 1.12; 2.5 2.68; 5.0 4.93; 7.5 7.24; 10.0 9.54; 12.5 11.4; 15.0 13.0; 17.5 14.2; 20.0 14.9; 21.1 14.9; 22.5 14.8; 25.0 14.4", "path_RPBE_strain_percent_and_stress_GPa": "0.0 0.03; 1.0 1.08; 2.5 2.44; 5.0 4.56; 7.5 6.53; 10.0 8.21; 12.5 9.74; 15.0 11.0; 17.5 11.8; 20.0 12.1; 22.5 12.0; 25.0 5.12", "at_the_highest_stress_r2SCAN": {"space_group": "R3m (160)", "stresses_xx_yy_zz_yz_xz_xy_GPa_tension_positive": [0.03, 0.03, 15.8, 0.0, 0.0, 0.0], "bonds_in_the_cell_with_their_lengths_unstrained_and_here_ang": ["1 Ge–Be: 2.27 to 2.71", "3 Ge–Ge: 2.46 to 2.91", "1 Ge–Ge: 2.45 to 2.89", "3 Ge–Ge: 2.47 to 2.82", "3 Ge–Be: 2.27 to 2.35", "6 Ge–Ge: 2.46 to 2.53", "3 Ge–Ge: 2.45 to 2.50", "9 Ge–Ge: 2.46 to 2.51", "3 Ge–Ge: 2.46 to 2.49"], "structure": {"cell_ang": [[-3.875, -2.237, 7.862], [3.875, -2.237, 7.862], [0.0, 4.475, 7.862]], "atoms_ang": ["Ge 0.000 0.000 2.776", "Ge 0.000 2.185 4.019", "Ge 0.000 2.397 6.832", "Ge 1.892 -1.092 4.019", "Ge 2.076 -1.198 6.832", "Ge 1.903 1.099 7.875", "Ge 1.959 1.131 10.784", "Ge -1.892 -1.092 4.019", "Ge -2.076 -1.198 6.832", "Ge -1.903 1.099 7.875", "Ge -1.959 1.131 10.784", "Ge 0.000 -2.198 7.875", "Ge 0.000 -2.262 10.784", "Ge 0.000 0.000 11.838", "Ge 0.000 0.000 14.723", "Be 0.000 0.000 0.070"]}}, "gaps_there_on_HSE06's_mesh_eV": {"HSE06": 0.0, "r2SCAN": 0.0}, "notes_on_the_results": {"doubts": ["HSE06's estimate is rough, since on its coarser k-mesh the same estimate of r²SCAN's own stress is 17% off."]}, "run_times": ["r²SCAN relaxation of the crystal, in VASP, 2 runs (2 atoms): 35 to 154 s each on 16 vCPUs (AMD EPYC).", "r²SCAN relaxations of the crystal with its guest, in VASP (16 atoms): 2,792 s on 32 vCPUs (AMD EPYC).", "r²SCAN relaxation of the crystal, in VASP (16 atoms): 3,605 s on 32 vCPUs (AMD EPYC).", "r²SCAN relaxations along the path, in VASP, 9 runs (16 atoms): 1,331 to 8,807 s each on 32 vCPUs (AMD EPYC, Intel Xeon).", "r²SCAN relaxations along the path, in VASP, 3 runs (2 atoms): 599 to 1,359 s each on 16 vCPUs (AMD EPYC).", "r²SCAN phonons and stiffness of the unstrained crystal, in VASP (32 atoms): 3,230 s on 32 vCPUs (AMD EPYC).", "r²SCAN phonons and stiffness of the strained crystal, in VASP (32 atoms): 3,542 s on 32 vCPUs (AMD EPYC).", "r²SCAN single point at the peak, and a trial of moments, in VASP (16 atoms): 1,221 s on 32 vCPUs (Intel Xeon).", "HSE06 single point at the peak, in VASP (16 atoms): 2,101 s on 32 vCPUs (AMD EPYC).", "r²SCAN single point at the peak, in VASP (16 atoms): 153 s on 32 vCPUs (AMD EPYC).", "PBEsol relaxation of the crystal, in VASP (16 atoms): 357 s on 32 vCPUs (AMD EPYC).", "PBEsol relaxations along the path, in VASP, 5 runs (16 atoms): 1,210 to 1,730 s each on 32 vCPUs (AMD EPYC, Intel Xeon).", "PBEsol relaxation of the crystal, in VASP (2 atoms): 47 s on 16 vCPUs (AMD EPYC).", "PBEsol relaxations along the path, in VASP (2 atoms): 246 s on 16 vCPUs (AMD EPYC).", "RPBE relaxation of the crystal, in VASP (16 atoms): 608 s on 32 vCPUs (AMD EPYC).", "RPBE relaxations along the path, in VASP, 5 runs (16 atoms): 843 to 2,361 s each on 32 vCPUs (AMD EPYC, Intel Xeon).", "RPBE relaxation of the crystal, in VASP (2 atoms): 286 s on 16 vCPUs (AMD EPYC).", "RPBE relaxations along the path, in VASP (2 atoms): 267 s on 16 vCPUs (Intel Xeon)."]}